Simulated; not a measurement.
{"formula": "La5Bi4S", "space_group": "Immm", "property": "plasma frequency and Fermi velocity", "method": {"name": "r²SCAN+rVV10", "program": "The DFT code and BoltzTraP2 26.3.1", "known_error": "In our tests on 28 metals, its plasma frequencies missed the measured ones by 13% in the median and were mostly too high, most of all in the magnets Fe and FeSn, at 1.7 and 2.6 times the measured."}, "notes": ["BoltzTraP2 interpolated the bands from 684 irreducible k-points. The sums over the Fermi surface are at 300 K, without spin–orbit coupling. The plasma frequency is Drude's, unscreened. All electrons are taken to have one mean free path λ, which isn't calculated. Correlations that make electrons heavier are left out."], "values": {"plasma_frequency_eV": 2.42, "rms_fermi_velocity_1e5_m_per_s": 4.93, "resistivity_times_mean_free_path_1e-16_ohm_m2": 43.2, "lowest_plasma_frequency_eV": 1.95, "highest_plasma_frequency_eV": 2.67, "resistivity_times_mean_free_path_along_best_axis_1e-16_ohm_m2": 35.9, "resistivity_times_mean_free_path_along_worst_axis_1e-16_ohm_m2": 61.6}, "structure": {"cell": {"a": 4.57, "b": 6.517, "c": 22.92}, "sites": [["La", "2a", 0, 0, 0], ["La", "4i", 0, 0, 0.202], ["La", "4i", 0, 0, 0.4091], ["Bi", "4j", 0.5, 0, 0.0996], ["Bi", "4j", 0.5, 0, 0.3056], ["S", "2d", 0.5, 0, 0.5]], "relaxed_in": "r²SCAN+rVV10", "starting_structure": "a guess, made by putting other elements into a known structure and scaling its cell"}, "ground_state": {"method": "r²SCAN+rVV10", "program": "dft", "energy_above_hull_meV_per_atom": 50, "magnetic_order": "none"}, "notes_on_the_results": {"notes": ["The plasma frequency is 2.67 eV along a, 2.59 along b and 1.95 along c, with a root mean square of 2.42. On their own k-mesh, these sums have 0.32 states per eV and atom at the Fermi level.", "The resistivity times λ is 35.9 × 10⁻¹⁶ Ω m² along a, 39.5 along b and 61.6 along c, with a harmonic mean of 43.2."]}, "run_times": {"this_property": ["r²SCAN+rVV10 single point with band energies, 7 runs (10 atoms, 200 k-points): from 12 s (bands at 103 k-points) to 38 s (bands at 684 k-points) on 16 vCPUs (AMD EPYC), summing to 2.8 min.", "BoltzTraP2, band interpolation and Boltzmann transport, 4 runs (10 atoms, 5 bands): from 3 s (48 irreducible k-points) to 7 s (684 irreducible k-points) on 4 vCPUs (AMD EPYC), summing to 17 s.", "Together these used 46 vCPU-minutes."]}}